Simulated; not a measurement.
{"property": "segregation of a dopant, solute or vacancy to a planar fault", "host": "Mo", "host_structure": "bcc", "fault": "top of the slip by 1/2[1 -1 1] on (1 1 0)", "guest": "Pb on a site of Mo", "series": ["Guests on sites of Mo at the top of the slip by 1/2[1 -1 1] on (1 1 0) in bcc Mo"], "definition": "A segregation energy is that of the cell with the guest at a site, less that with it at the reference, 10.1 Å from the fault's middle. A negative one means that the fault binds the guest. The crystal has slipped by 0.50 of the vector, where its energy is highest, so a negative one lowers the barrier to slip.", "method": "r²SCAN, with plane waves and PAW, in a fixed periodic cell of 120 sites, in which the faults lie 22 Å apart and the guest 8.9 Å from its images. The learned potential PET-MAD, which knows no charge, relaxed 15 starts, with the guest or its neighbours pushed off each site. r²SCAN relaxed every atom, from each ideal site, keeping each start's symmetry, with each atomic plane's centre held sideways. The plane waves faded out smoothly about a cutoff of 450 eV, with Gaussian smearing of 0.2 eV, and energies are taken to zero width. It was relaxed on 4×3×1 k-points, and its energy is on 7×6×2 (generalised). The DFT code's search for lower electronic states ran on each final structure, on the coarser mesh, and included magnetic ones. PBEsol and RPBE repeated the main sites as single points on r²SCAN's structures, at 300 and 300 eV. The structures were scaled by 0.993 for PBEsol and 1.008 for RPBE, which brings the pure host to that functional's own volume. There is no spin–orbit coupling, and no vibration or temperature. Neighbours are listed out to 3.33 Å, or to 1.22 times the nearest one's distance if that is more.", "known_errors": "These segregation energies haven't been checked against measurements. Wider or longer cells, or denser k-meshes, moved the energies of ten substitutional solutes in nonmagnetic elemental metals by 0.005 eV (5%) on average, and at most by 0.02. Larger cells weren't tried in compounds. A search with three times the starts and no symmetry changed one of 13 cases drawn at random, none of them an interstitial, by over 0.01 eV. That was Ni in TiN, by 0.06, which can leave its site in several directions. A metal's expansion is an estimate, corrected by the finer mesh's stress and a guessed stiffness, and can differ by 0.05 Å from its relaxed structure's.", "segregation_energy_on_the_site_nearest_the_fault's_middle_eV": {"r2SCAN": -0.973, "PBEsol": -0.939, "RPBE": -0.911}, "agreement": "The methods agree on the sign. They span 0.062, or 7% of their mean size.", "sites": [{"height_ang": -1.21, "segregation_energy_eV": {"r2SCAN": -0.973, "PBEsol": -0.939, "RPBE": -0.911}, "r2SCAN": {"without_the_guest": {"neighbours_ang": "2 Mo at 2.723, 4 Mo at 2.729, 2 Mo at 2.787, 2 Mo at 3.145, 2 Mo at 3.151", "bader_charge_e": -0.01}, "neighbours_ang": "2 Mo at 2.805, 2 Mo at 2.812, 2 Mo at 2.837, 2 Mo at 2.888, 3 Mo at 3.171, 1 Mo at 3.175", "move_off_the_site_ang": 0.05, "bader_charge_e": -0.39, "segregation_on_the_coarser_mesh_eV": -1.01}}, {"height_ang": -3.44, "segregation_energy_eV": {"r2SCAN": 0.014, "PBEsol": 0.031, "RPBE": 0.031}, "r2SCAN": {"without_the_guest": {"neighbours_ang": "4 Mo at 2.723, 4 Mo at 2.729, 4 Mo at 3.146, 2 Mo at 3.151", "bader_charge_e": 0.0}, "neighbours_ang": "2 Mo at 2.814, 2 Mo at 2.824, 2 Mo at 2.835, 2 Mo at 2.841, 2 Mo at 3.122, 2 Mo at 3.152, 2 Mo at 3.171", "move_off_the_site_ang": 0.04, "bader_charge_e": -0.4, "segregation_on_the_coarser_mesh_eV": -0.03}}, {"height_ang": -5.66, "segregation_energy_eV": {"r2SCAN": 0.018}, "r2SCAN": {"without_the_guest": {"neighbours_ang": "2 Mo at 2.723, 6 Mo at 2.729, 2 Mo at 3.146, 4 Mo at 3.152", "bader_charge_e": 0.0}, "neighbours_ang": "4 Mo at 2.819, 4 Mo at 2.828, 2 Mo at 3.144, 4 Mo at 3.154", "move_off_the_site_ang": 0.0, "bader_charge_e": -0.38, "segregation_on_the_coarser_mesh_eV": -0.002}}, {"height_ang": -7.89, "segregation_energy_eV": {"r2SCAN": -0.017}, "r2SCAN": {"without_the_guest": {"neighbours_ang": "8 Mo at 2.729, 6 Mo at 3.151", "bader_charge_e": 0.0}, "neighbours_ang": "4 Mo at 2.819, 3 Mo at 2.826, 1 Mo at 2.830, 5 Mo at 3.152, 1 Mo at 3.155", "move_off_the_site_ang": 0.0, "bader_charge_e": -0.39, "segregation_on_the_coarser_mesh_eV": -0.029}}, {"height_ang": -10.11, "role": "the reference", "stands_at_eV": 0.0, "r2SCAN": {"without_the_guest": {"neighbours_ang": "8 Mo at 2.729, 6 Mo at 3.151", "bader_charge_e": 0.0}, "neighbours_ang": "4 Mo at 2.819, 4 Mo at 2.827, 5 Mo at 3.153, 1 Mo at 3.157", "move_off_the_site_ang": 0.0, "bader_charge_e": -0.39}}], "change_in_the_fault's_energy_for_each_percent_of_those_sites_mJ_per_m2": {"about": "It's an estimate for dilute guests spread at random, with no segregation. One part sums the energies on the 6 atomic planes of Mo nearest the fault, and is uncertain by about 2.3, from the reference alone. The other is from the fault's own stress, as each per cent changes the lattice by +0.134%, taken as alike along all axes.", "r2SCAN": -40.0, "its_parts": {"from_the_sites": -42.9, "from_the_lattice": 2.9}}, "relaxation_volume_at_the_reference_from_the_cell's_pressure_r2SCAN_ang3": 6.3, "clean_fault_r2SCAN": {"energy_mJ_per_m2": 1555, "expansion_along_the_normal_ang": 0.18, "volume_for_each_site_ang3": 15.77}, "perfect_crystal_r2SCAN": {"space_group": "Im-3m (229)", "unstrained_cell_to_which_the_indices_refer": {"a_ang": 3.151, "b_ang": 3.151, "c_ang": 3.151, "alpha": 90.0, "beta": 90.0, "gamma": 90.0}, "bulk_modulus_at_fixed_shape_and_sites_GPa": 272}, "structures_r2SCAN": {"about": "The atoms are those nearest the guest, in Å from it, with z along the fault's normal.", "cell_ang": [[7.277, -5.145, 0.0], [1.819, 10.291, 0.0], [0.455, -1.286, 22.457]], "at_a_height_of_-1.21_ang": ["Pb 0.000 0.000 0.000", "Mo 1.384 -0.036 2.437", "Mo -1.390 0.042 2.438", "Mo 2.812 -0.003 -0.001", "Mo -2.812 -0.005 0.005", "Mo 0.925 1.326 -2.330", "Mo -0.926 -1.329 -2.331", "Mo -0.948 2.726 -0.072", "Mo 0.950 -2.726 -0.074", "Mo -1.814 1.276 -2.264", "Mo 1.815 -1.275 -2.265", "Mo 1.810 2.605 -0.065", "Mo -1.815 -2.605 -0.066", "Mo -0.483 -2.603 2.399", "Mo 0.480 2.603 2.403", "Mo 2.270 -2.557 2.375", "Mo -2.274 2.561 2.377", "Mo -3.637 2.573 -0.071", "Mo 3.643 1.288 -2.287", "Mo -3.645 -1.288 -2.288", "Mo -0.017 3.875 -2.293", "Mo 0.015 -3.876 -2.292", "Mo 0.000 0.000 -4.515", "Mo 3.190 2.564 2.371", "Mo -3.186 -2.572 2.374", "Mo 4.104 0.011 2.407", "Mo -0.461 1.288 4.614", "Mo 0.459 -1.288 4.616"], "at_the_reference": ["Pb 0.000 0.000 0.000", "Mo 2.818 -0.005 0.001", "Mo -0.944 2.656 0.005", "Mo 0.941 -2.657 0.003", "Mo -2.820 0.001 0.003", "Mo 0.939 1.328 -2.309", "Mo 0.941 1.327 2.311", "Mo -0.942 -1.332 -2.309", "Mo -0.943 -1.329 2.312", "Mo -1.815 1.283 -2.232", "Mo 1.813 -1.286 2.237", "Mo 1.821 2.574 0.004", "Mo 1.815 -1.286 -2.234", "Mo -1.815 1.283 2.237", "Mo -1.821 -2.579 0.004", "Mo 3.638 -2.574 0.003", "Mo -0.005 3.873 -2.237", "Mo 3.653 1.286 -2.239", "Mo -3.654 -1.288 -2.238", "Mo 3.654 1.284 2.243", "Mo -0.007 3.874 2.242", "Mo 0.006 -3.876 -2.238", "Mo 0.006 -3.877 2.241", "Mo -3.655 -1.288 2.243", "Mo 0.000 -0.002 -4.481", "Mo -0.001 -0.001 4.488"]}, "run_times": ["r²SCAN relaxation of the perfect crystal, in the DFT code (1 atoms): 13 s on 8 vCPUs (AMD EPYC).", "r²SCAN single points of the perfect crystal, in the DFT code (10 atoms): 82 s on 8 vCPUs (AMD EPYC).", "r²SCAN relaxations and single points along a slip, in the DFT code (10 atoms): 1,217 s on 16 vCPUs (AMD EPYC).", "a search of a guest's sites and forms on the learned potential PET-MAD (120 atoms): 28 s on 16 vCPUs (AMD EPYC).", "r²SCAN runs of the wide cell without a guest, in the DFT code, 2 runs (120 atoms): 370 to 1,211 s each on 16 vCPUs (AMD EPYC).", "r²SCAN relaxation and single point of a guest at one site, in the DFT code, 5 runs (120 atoms): 2,271 to 6,648 s each on 16 vCPUs (AMD EPYC, Intel Xeon).", "PBEsol search for the perfect crystal's volume, in the DFT code (1 atoms): 5 s on 8 vCPUs (AMD EPYC).", "PBEsol single points on r²SCAN's structures, in the DFT code, 3 runs (120 atoms): 692 to 713 s each on 16 vCPUs (AMD EPYC, Intel Xeon).", "RPBE search for the perfect crystal's volume, in the DFT code (1 atoms): 6 s on 8 vCPUs (AMD EPYC).", "RPBE single points on r²SCAN's structures, in the DFT code, 3 runs (120 atoms): 717 to 795 s each on 16 vCPUs (AMD EPYC, Intel Xeon)."]}